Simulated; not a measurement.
{"material": "I4mm Pb₂ZrTiO₆(100) [perovskite (110)] on P2₁/c SrBiO₃(010)", "family": "junctions of semiconductors and insulators", "design": {"substrate": "SrBiO3", "film": "Pb2ZrTiO6", "fit": 1}, "method": "One abrupt interface between two stoichiometric slabs in vacuum, at 0 K, with the film strained to the substrate. Indices are on the axes of each space group's standard setting. Each crystal was relaxed beforehand in r²SCAN+rVV10 in VASP. The learned potential PET-MAD ranked its faces and endings, and with D3 chose the arrangement, and but for magnetic metals and some other magnets set the film's thinning and inner displacements and each slab's far face, which DFT holds as they are. r²SCAN+rVV10 in our DFT code (PAW, 480 eV, dipole correction) relaxed up to 6 Å on each side of the interface, and the same atoms of each slab alone, for up to three pairs of endings. The values are those of the pair with the highest work of separation less the cost of its two cuts, which is the potential's less what the bare slabs gain in DFT. That pair's bare film is then compared, by its shape, with a table, made once beforehand, of the substrates that this library's calculations relaxed for the same cut of its face. Here the most like of them lies clearly above the lowest in a cell that tiles this one, of those with no more paired anions. So the film is also started from that lowest slab, strained to fit, and relaxed and run in the same way as the search's. It ends 0.22 J/m² lower, so the work of separation, the film's bare levels and the dipole are that film's. The field that carries the film's band edges to the interface in the joined cell is still fitted with the search's own film. Band edges are those of the unstrained bulk crystals in HSE06, plus any spin–orbit shift, lined up by the atoms' potentials in each slab's middle, and followed to the interface along any field there. The spin–orbit shifts of SrBiO₃ and Pb₂ZrTiO₆ are HSE06's own, on that build. They're how far the whole zone's edges move, against the mean potential, when the coupling is turned on.", "check_against_measurements": {"summary": "The valence offsets were compared with published measurements on 103 pairs, whatever face was measured, and the conduction offsets on 40, many of them derived from measured gaps. They were 0.91 and 0.93 eV off (root mean square). Half of the valence offsets were within 0.38 eV, but 19 missed by over 1 eV, and the worst by 3.9 eV. Sorted afterwards, those with a face that is said to be made neutral by a partly filled plane, or with a warning of a field, did no better than predicting no change, and those with a gap of over 6 eV were about 1.2 eV off. The work and the dipole are unchecked. About a fifth of the library was added after this comparison: most of its magnets, ordered alloys and semimetals, every crystal of over 24 atoms, and those with Pr, Nd or a noble gas.", "properties": {"valence offset": {"bar": "missed, with a mean error in a change of 0.92 eV, against a bar of 0.35 and 1.76 for predicting no change", "least_change_taken_as_resolved": "0.95 eV"}, "conduction offset": {"bar": "missed, with a mean error in a change of 0.70 eV, against a bar of 0.35 and 1.42 for predicting no change", "least_change_taken_as_resolved": "0.95 eV"}}}, "known_limit": "Our DFT code often warns that a k-mesh, which is shifted off Γ, lacks the crystal's symmetry. For 107 bulk crystals with that warning, the HSE06 gaps were within 0.1 eV of VASP's. Its effect on the slabs is untested.", "warnings": ["Pb₂ZrTiO₆ is a small ordered cell, which stands for a crystal whose mixed atoms are usually disordered. Its gap and band edges may differ from a random one's by a few tenths of an eV.", "Nothing tests how far the two crystals would react in time, or whether this interface could be grown. Other faces, endings or oxygen contents can give very different values."], "caution": "Some of these results are doubtful; see the notes after them.", "substrate": {"formula": "SrBiO3", "space_group": "P2_1/c", "lattice_lengths_A": [5.937, 6.121, 10.35], "face": "(010)", "cells_in_the_ending": 1, "outer_planes_before_relaxing": "O₂, SrO at 1.0 Å, Bi₂O at 1.4 Å, Sr at 1.6 Å", "on_the_relaxed_bare_face": "each element's outermost atom lies at a depth of 0.0 Å for O, 0.7 Å for Sr and 0.8 Å for Bi", "hse06_gap_eV": 1.03, "r2scan_rvv10_gap_without_spin_orbit_coupling_eV": 0.68, "spin_orbit_coupling_included": true, "bare_ionisation_energy_eV": 5.24, "bare_electron_affinity_eV": 4.21}, "film": {"formula": "Pb2ZrTiO6", "space_group": "I4mm", "lattice_lengths_A": [5.683, 5.683, 8.287], "face": "(100)", "cells_in_the_ending": 1, "outer_planes_before_relaxing": "O₂, Pb₂ZrTiO₂ at 1.5 Å, O₄ at 2.9 Å (the cut goes through a plane of O₄, and leaves it partly filled, with O₂)", "on_the_relaxed_bare_face": "each element's outermost atom lies at a depth of 0.0 Å for Pb, 0.4 Å for O, 1.8 Å for Zr and 2.2 Å for Ti", "note": "The lattice lengths are the unstrained crystal's, and the bare levels the strained film's.", "hse06_gap_eV": 3.11, "r2scan_rvv10_gap_without_spin_orbit_coupling_eV": 2.58, "spin_orbit_coupling_included": true, "bare_ionisation_energy_eV": 5.55, "bare_electron_affinity_eV": 2.44}, "fit": "1 cell of Pb₂ZrTiO₆(100) on 1 of SrBiO₃(010), with [010] along [100], in 50.3 Å² and 150 atoms; the film is strained by +4.5% and +2.3% in the plane and −1.9% along its normal", "values": {"valence_offset_eV": -0.79, "conduction_offset_eV": 1.29, "work_of_separation_J_per_m2": 1.92, "shortest_distance_across_A": 2.01, "interface_dipole_eV": -0.48, "alignment": "straddling (type I), with the lower conduction edge in SrBiO₃ and the higher valence edge in SrBiO₃"}, "standard_errors": {}, "definitions": {"valence_offset_eV": "The film's valence edge less the substrate's.", "conduction_offset_eV": "The film's conduction edge less the substrate's.", "work_of_separation_J_per_m2": "The energy to part the interface into two relaxed slabs, with the film still strained.", "shortest_distance_across_A": "The shortest distance between an atom of the substrate and one of the film.", "interface_dipole_eV": "How far joining raises the film's levels against the substrate's, from where a common vacuum level puts them."}, "search": ["the learned potential PET-MAD, with D3's dispersion, relaxed 64 placings of 2 pairs of endings, and has a work of separation of 2.19 J/m² for this one, against its own bare slabs", "SrBiO₃ ends, before relaxing and in one cell of its face, in O₂, SrO at 1.0 Å, Bi₂O at 1.4 Å, Sr at 1.6 Å", "Pb₂ZrTiO₆ ends, before relaxing and in one cell of its face, in O₂, Pb₂ZrTiO₂ at 1.5 Å, O₄ at 2.9 Å (the cut goes through a plane of O₄, and leaves it partly filled, with O₂)", "Pb₂ZrTiO₆'s indices are on its ordered cell's axes, and its (100) is the (110) face of its parent perovskite"], "other_endings": ["with SrBiO₃ ending in O, O at 0.6 Å, SrO at 1.6 Å, Bi₂O at 2.0 Å (the cut goes through a plane of O₂, and leaves it partly filled, with O), the search's own cells rank 0.68 J/m² behind in the same DFT, and that pair was taken no further"], "bonding": "shortest distance across 2.01 Å (Ti–O, the film's atom first); contacts within 1.17 times their covalent radii and 0.7 Å of both atoms' shortest: Ti–O 2.0 per nm² at 2.01 Å, Zr–O 2.0 per nm² at 2.07 Å, O–Bi 4.0 per nm² at 2.14–2.39 Å, Pb–O 2.0 per nm² at 2.43 Å, O–Sr 9.9 per nm² at 2.58–2.89 Å", "structure": {"cell_A": [[5.937, 0.0, 0.0], [-0.0, 8.479, 0.0], [0.0, 0.0, 57.6]], "symbols": "O O Sr O Bi Bi O Sr O O O O Sr O Bi Bi O Sr O O O O Sr O Bi Bi O Sr O O O O Sr O Bi Bi O Sr O O O O Sr O Bi Bi O Sr O O O O Sr O Bi Bi O Sr O O O O Sr O Bi Bi O Sr O O O O Sr O Bi Bi O Sr O O O O Pb Pb Zr Ti O O O O O O Pb Pb Zr Ti O O O O O O Pb Pb Zr Ti O O O O O O Pb Pb Zr Ti O O O O O O Pb Pb Zr Ti O O O O O O Pb Pb Zr Ti O O O O O O Pb Pb Zr Ti O O O O", "substrate_atoms": 80, "positions_from_the_learned_potential_A": [[2.2, 4.13, 7.18], [2.02, 0.18, 7.25], [3.01, 6.36, 7.85], [5.59, 2.02, 7.83], [0.25, 0.07, 8.23], [0.3, 4.19, 7.92], [0.53, 6.46, 8.29], [3.16, 2.16, 8.22], [4.3, 8.16, 9.08], [4.08, 4.81, 9.47], [0.99, 0.39, 10.11], [1.09, 3.92, 9.94], [5.82, 6.31, 10.79], [3.49, 2.25, 10.81], [2.94, 4.28, 11.09], [2.95, 0.02, 11.14], [2.32, 6.28, 11.4], [0.01, 2.21, 11.43], [4.69, 4.68, 12.28], [4.83, 7.99, 12.41], [1.86, 3.75, 12.86], [1.72, 0.44, 13.0], [3.05, 6.37, 13.86], [5.32, 2.02, 13.91], [0.0, 0.0, 14.17], [5.94, 4.24, 14.17], [0.62, 6.46, 14.42], [2.89, 2.11, 14.48], [4.22, 8.04, 15.34], [4.08, 4.73, 15.47], [1.11, 0.49, 15.92], [1.25, 3.8, 16.06], [5.86, 6.35, 16.92], [3.58, 2.22, 16.97], [2.97, 4.24, 17.23], [2.97, 0.0, 17.23], [2.35, 6.26, 17.48], [0.08, 2.13, 17.54], [4.69, 4.68, 18.4], [4.83, 7.99, 18.53], [1.86, 3.75, 18.98], [1.72, 0.44, 19.12], [3.05, 6.37, 19.98], [5.32, 2.02, 20.03], [0.0, 0.0, 20.29], [5.94, 4.24, 20.29], [0.62, 6.46, 20.54], [2.89, 2.11, 20.6], [4.22, 8.04, 21.46], [4.08, 4.73, 21.59], [1.11, 0.49, 22.05], [1.25, 3.8, 22.18], [5.86, 6.35, 23.04], [3.58, 2.22, 23.09], [2.97, 4.24, 23.35], [2.97, 0.0, 23.35], [2.35, 6.26, 23.61], [0.08, 2.13, 23.66], [4.69, 4.68, 24.52], [4.83, 7.99, 24.65], [1.86, 3.75, 25.11], [1.72, 0.44, 25.24], [3.08, 6.36, 26.08], [5.35, 2.01, 26.19], [0.01, 8.47, 26.4], [0.03, 4.28, 26.41], [0.67, 6.48, 26.74], [2.9, 2.11, 26.67], [4.26, 8.04, 27.56], [4.14, 4.77, 27.81], [1.11, 0.5, 28.15], [1.31, 3.78, 28.2], [5.82, 6.42, 29.33], [3.48, 2.22, 29.23], [2.94, 4.24, 29.44], [2.92, 0.02, 29.38], [2.39, 6.22, 29.74], [0.0, 2.13, 29.69], [4.7, 4.37, 30.67], [1.64, 0.15, 31.24], [3.87, 4.14, 50.08], [0.81, 8.34, 50.42], [2.79, 2.45, 49.02], [2.31, 6.77, 49.63], [5.52, 4.23, 49.07], [0.1, 0.32, 48.91], [0.34, 6.04, 49.09], [0.05, 2.17, 49.02], [1.48, 8.31, 47.74], [4.49, 8.26, 47.9], [4.55, 4.16, 47.39], [1.76, 4.0, 47.74], [0.17, 6.66, 46.27], [5.67, 2.41, 46.18], [3.09, 8.48, 46.37], [2.89, 4.37, 46.32], [3.2, 1.96, 46.38], [2.85, 6.18, 46.25], [4.45, 3.98, 44.93], [1.58, 3.98, 44.93], [1.48, 8.22, 44.86], [4.54, 8.22, 44.86], [3.01, 2.49, 43.5], [3.01, 6.7, 43.5], [0.04, 4.33, 43.5], [0.04, 0.08, 43.5], [0.04, 6.25, 43.5], [0.04, 1.87, 43.51], [1.48, 8.22, 42.14], [4.54, 8.22, 42.14], [4.45, 3.98, 42.08], [1.58, 3.98, 42.08], [0.05, 6.73, 40.71], [0.04, 2.46, 40.71], [3.01, 0.09, 40.72], [3.01, 4.32, 40.72], [3.01, 2.01, 40.72], [3.01, 6.11, 40.72], [4.45, 3.98, 39.36], [1.58, 3.98, 39.36], [1.48, 8.22, 39.29], [4.54, 8.22, 39.29], [3.01, 2.49, 37.93], [3.01, 6.7, 37.93], [0.04, 4.33, 37.93], [0.04, 0.08, 37.93], [0.04, 6.25, 37.93], [0.04, 1.87, 37.93], [1.48, 8.22, 36.57], [4.54, 8.22, 36.57], [4.45, 3.99, 36.51], [1.64, 4.03, 36.56], [0.01, 6.75, 35.14], [5.57, 2.37, 35.11], [2.98, 0.01, 35.12], [2.9, 4.37, 35.14], [3.15, 1.99, 35.12], [2.96, 6.17, 35.19], [4.45, 4.11, 33.79], [1.58, 4.05, 33.79], [1.44, 8.27, 33.79], [4.56, 8.26, 33.7], [2.63, 2.22, 32.51], [2.59, 6.64, 32.26], [5.89, 4.33, 32.36], [5.88, 0.11, 32.3], [0.29, 6.3, 32.24], [5.93, 1.99, 32.39], [4.9, 8.35, 30.79], [1.6, 3.75, 31.03]], "relaxed_positions_A": [[2.2, 4.13, 7.18], [2.02, 0.18, 7.25], [3.01, 6.36, 7.85], [5.59, 2.02, 7.83], [0.25, 0.07, 8.23], [0.3, 4.19, 7.92], [0.53, 6.46, 8.29], [3.16, 2.16, 8.22], [4.3, 8.16, 9.08], [4.08, 4.81, 9.47], [0.99, 0.39, 10.11], [1.09, 3.92, 9.94], [5.82, 6.31, 10.79], [3.49, 2.25, 10.81], [2.94, 4.28, 11.09], [2.95, 0.02, 11.14], [2.32, 6.28, 11.4], [0.01, 2.21, 11.43], [4.69, 4.68, 12.28], [4.83, 7.99, 12.41], [1.86, 3.75, 12.86], [1.72, 0.44, 13.0], [3.05, 6.37, 13.86], [5.32, 2.02, 13.91], [0.0, 0.0, 14.17], [5.94, 4.24, 14.17], [0.62, 6.46, 14.42], [2.89, 2.11, 14.48], [4.22, 8.04, 15.34], [4.08, 4.73, 15.47], [1.11, 0.49, 15.92], [1.25, 3.8, 16.06], [5.86, 6.35, 16.92], [3.58, 2.22, 16.97], [2.97, 4.24, 17.23], [2.97, 0.0, 17.23], [2.35, 6.26, 17.48], [0.08, 2.13, 17.54], [4.69, 4.68, 18.4], [4.83, 7.99, 18.53], [1.86, 3.75, 18.98], [1.72, 0.44, 19.12], [3.05, 6.37, 19.98], [5.32, 2.02, 20.03], [0.0, 0.0, 20.29], [5.94, 4.24, 20.29], [0.62, 6.46, 20.54], [2.89, 2.11, 20.6], [4.22, 8.04, 21.46], [4.08, 4.73, 21.59], [1.11, 0.49, 22.05], [1.25, 3.8, 22.18], [5.86, 6.35, 23.04], [3.58, 2.22, 23.09], [2.97, 4.24, 23.35], [2.97, 0.0, 23.35], [2.35, 6.26, 23.61], [0.08, 2.13, 23.66], [4.69, 4.68, 24.52], [4.83, 7.99, 24.65], [1.86, 3.75, 25.11], [1.72, 0.44, 25.24], [3.08, 6.36, 26.1], [5.34, 2.02, 26.18], [0.01, 8.47, 26.41], [0.03, 4.27, 26.43], [0.67, 6.47, 26.75], [2.9, 2.11, 26.68], [4.26, 8.03, 27.56], [4.14, 4.76, 27.79], [1.12, 0.51, 28.14], [1.31, 3.76, 28.19], [5.83, 6.42, 29.36], [3.49, 2.21, 29.22], [2.94, 4.23, 29.44], [2.93, 0.02, 29.41], [2.42, 6.22, 29.72], [0.0, 2.13, 29.7], [4.71, 4.36, 30.66], [1.63, 0.13, 31.22], [3.86, 4.15, 50.08], [0.79, 8.36, 50.42], [2.77, 2.46, 49.02], [2.29, 6.78, 49.63], [5.5, 4.24, 49.07], [0.08, 0.33, 48.91], [0.32, 6.05, 49.09], [0.03, 2.18, 49.01], [1.46, 8.32, 47.74], [4.47, 8.27, 47.9], [4.53, 4.17, 47.39], [1.74, 4.02, 47.74], [0.16, 6.67, 46.27], [5.65, 2.42, 46.18], [3.07, 8.49, 46.37], [2.87, 4.39, 46.32], [3.19, 1.97, 46.38], [2.83, 6.2, 46.25], [4.43, 4.0, 44.93], [1.56, 3.99, 44.93], [1.46, 8.23, 44.86], [4.53, 8.23, 44.86], [3.0, 2.51, 43.5], [2.99, 6.71, 43.5], [0.03, 4.34, 43.5], [0.03, 0.1, 43.5], [0.03, 6.26, 43.5], [0.03, 1.88, 43.51], [1.46, 8.23, 42.14], [4.53, 8.23, 42.14], [4.43, 3.99, 42.08], [1.56, 3.99, 42.08], [0.03, 6.74, 40.71], [0.03, 2.47, 40.71], [3.0, 0.1, 40.72], [3.0, 4.33, 40.72], [3.0, 2.02, 40.72], [2.99, 6.12, 40.72], [4.43, 4.0, 39.36], [1.56, 3.99, 39.36], [1.46, 8.23, 39.29], [4.53, 8.23, 39.29], [3.0, 2.51, 37.93], [2.99, 6.71, 37.93], [0.03, 4.34, 37.93], [0.03, 0.1, 37.93], [0.03, 6.26, 37.93], [0.03, 1.88, 37.93], [1.46, 8.23, 36.57], [4.53, 8.23, 36.57], [4.44, 4.0, 36.49], [1.63, 4.04, 36.54], [-0.01, 6.76, 35.16], [5.58, 2.39, 35.11], [2.97, 0.03, 35.13], [2.9, 4.37, 35.14], [3.13, 2.01, 35.1], [2.96, 6.17, 35.17], [4.43, 4.1, 33.76], [1.57, 4.04, 33.78], [1.44, 8.27, 33.78], [4.55, 8.26, 33.7], [2.66, 2.26, 32.53], [2.59, 6.66, 32.29], [5.89, 4.33, 32.36], [5.87, 0.11, 32.31], [0.28, 6.29, 32.23], [5.91, 1.98, 32.38], [4.88, 8.35, 30.79], [1.59, 3.75, 31.02]], "largest_force_eV_per_A": 0.053}, "notes_on_the_results": {"warnings": ["The slab of Pb₂ZrTiO₆ carries a field, by which its levels are put 0.14 eV lower at the interface than in its middle. The values are less sure for that.", "In the slab of Pb₂ZrTiO₆, the elements' potentials have shifted from the bulk's by amounts that differ by 0.26 eV, and their mean places its edges.", "Pb₂ZrTiO₆'s bare levels, and so the dipole, are those of its partly filled plane, and may be far from a real surface's. So may the line-up, where the crystals hardly bond.", "The joined cell has rearranged, moving an atom of O in SrBiO₃ by 2.8 Å, and another search could end elsewhere.", "Alone, the slab of Pb₂ZrTiO₆ has rearranged, moving an atom of O by 2.8 Å. Its bare levels are that slab's, and the work is measured against it.", "The joined cell is the search's own, and wasn't started again from the lower bare film, so it may not be the lowest. A lower one would have a higher work, and could have another line-up and dipole.", "The comparison with measurements had each search's own bare slabs and joined cell, so it doesn't test a work that is found this way.", "The comparison with measurements had no search of the whole zone, and took every spin–orbit shift from r²SCAN, so it doesn't test how the edges of SrBiO₃ and Pb₂ZrTiO₆ are found here."]}, "run_times": ["structure search with the learned potential PET-MAD and D3 (150 atoms): 512 s on 16 vCPUs (AMD EPYC).", "r²SCAN+rVV10 potentials and edges of a bulk crystal in our DFT code, 2 runs (10 to 20 atoms): 7 to 9 s each on 16 vCPUs (AMD EPYC).", "HSE06 band edges of a bulk crystal in our DFT code (20 atoms): 9 s on 60 vCPUs (AMD EPYC).", "HSE06 band edges of a bulk crystal in our DFT code (10 atoms): 39 s on 16 vCPUs (Intel Xeon).", "r²SCAN+rVV10 relaxation of a slab in our DFT code, 5 runs (70 to 150 atoms): 47 to 403 s each on 16 vCPUs (AMD EPYC, Intel Xeon).", "r²SCAN+rVV10 single point of a slab in our DFT code, 5 runs (70 to 150 atoms): 37 to 326 s each on 16 vCPUs (AMD EPYC, Intel Xeon).", "r²SCAN+rVV10 relaxation of the film that starts from the table's slab in our DFT code (70 atoms): 117 s on 16 vCPUs (Intel Xeon).", "r²SCAN+rVV10 single point of the film that starts from the table's slab in our DFT code (70 atoms): 73 s on 16 vCPUs (Intel Xeon).", "HSE06 band edges of SrBiO₃, at listed points and over the zone, in our DFT code (20 atoms): 77 s on 16 vCPUs (AMD EPYC).", "HSE06 band edges of SrBiO₃ over the zone, without and with spin–orbit coupling, each started from r²SCAN, in our DFT code (20 atoms): 580 s on 16 vCPUs (Intel Xeon).", "HSE06 band edges of Pb₂ZrTiO₆, at listed points and over the zone, in our DFT code (10 atoms): 21 s on 16 vCPUs (AMD EPYC).", "HSE06 band edges of Pb₂ZrTiO₆ over the zone, without and with spin–orbit coupling, each started from r²SCAN, in our DFT code (10 atoms): 351 s on 16 vCPUs (Intel Xeon)."]}